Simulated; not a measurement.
{"series": "OH replaced by Br, on hydroxylated α-Al₂O₃(0001), with 15.3 bridging OH per nm²", "what_changes": "the coverage", "about": "These values are gathered from the members' own records, and the series may have further members that aren't given here. A pair of members is compared in the methods that have both. The methods disagree on it if two put it in opposite orders, each by more than any stated margin, and it's otherwise too close to tell if one is within that margin. Signs are counted likewise. A percentage is null where the mean size is within the margin. Agreement between methods doesn't show that they're right.", "quantities": [{"quantity": "the mean energy of OH(surface) + HBr(g) → Br(surface) + H₂O(g), in eV", "methods_and_checks": ["r²SCAN+rVV10, on the lowest structures that a search on learned potentials and DFT's relaxations found. A mean or a change counts from the starting surface. RPBE, rev-vdW-DF2 and HSE06 are single points on the r²SCAN+rVV10 structures and lattice, and of those only rev-vdW-DF2 has dispersion. The cell keeps the untreated lattice, so a modified layer can be strained. Energies have no zero-point, thermal or spin–orbit terms, and none is a barrier. These values haven't been checked against measurements."], "members": [{"member": "0.7 per nm², or 1/7 for each (1×1) cell of the unreconstructed face", "note": "The added atoms lie on the surface, and break none of its back bonds.", "r²SCAN+rVV10": 0.34, "RPBE": 0.31, "rev-vdW-DF2": 0.3, "HSE06": 0.29}, {"member": "5.1 per nm², or 1 for each (1×1) cell of the unreconstructed face", "note": "Back bonds broken in the cell, besides those of the atoms that were exchanged: 6. Added atoms that lie beneath a neighbour: 0. Atoms other than H, N, O, S and halogens that lie over 1.2 Å from the starting places that they best match: 2 Al (up to 3.4 Å; 2 lifted by over 1.5 Å, and at most 2.9). New bonds among the surface's own atoms: 2 Al–O. New bonds to the starting surface's terminal groups aren't counted, though those can take part.", "r²SCAN+rVV10": 0.44, "RPBE": 0.13, "rev-vdW-DF2": 0.34, "HSE06": 0.32}, {"member": "10.2 per nm², or 2 for each (1×1) cell of the unreconstructed face", "note": "Back bonds broken in the cell, besides those of the atoms that were exchanged: 13 (1 of them to the starting surface's bridging OH, NHₓ or F). Added atoms that lie beneath a neighbour: 3. Atoms other than H, N, O, S and halogens that lie over 1.2 Å from the starting places that they best match: 4 Al (up to 6.7 Å; 4 lifted by over 1.5 Å, and at most 5.2). New bonds among the surface's own atoms: 3 Al–O. New bonds to the starting surface's terminal groups aren't counted, though those can take part.", "r²SCAN+rVV10": 0.49, "RPBE": 0.14, "rev-vdW-DF2": 0.39, "HSE06": 0.35}], "agreement": {"margin": 0.03, "all methods": {"on_each_member's_sign": {"agree": 3, "disagree": 0}, "on_each_pair's_order": {"agree": 0, "disagree": 2, "too_close_to_tell": 1}}, "RPBE against r²SCAN+rVV10": {"on_each_member's_sign": {"agree": 3, "disagree": 0}, "on_each_pair's_order": {"agree": 0, "disagree": 2, "too_close_to_tell": 1}, "mean_difference": -0.23, "mean_absolute_difference_as_percent_of_the_mean_size": 54.3, "mean_absolute_difference_in_changes_between_members_as_percent_of_their_mean_size": 213.3}, "rev-vdW-DF2 against r²SCAN+rVV10": {"on_each_member's_sign": {"agree": 3, "disagree": 0}, "on_each_pair's_order": {"agree": 3, "disagree": 0}, "mean_difference": -0.08, "mean_absolute_difference_as_percent_of_the_mean_size": 18.9, "mean_absolute_difference_in_changes_between_members_as_percent_of_their_mean_size": 40.0}, "HSE06 against r²SCAN+rVV10": {"on_each_member's_sign": {"agree": 3, "disagree": 0}, "on_each_pair's_order": {"agree": 1, "disagree": 0, "too_close_to_tell": 2}, "mean_difference": -0.103, "mean_absolute_difference_as_percent_of_the_mean_size": 24.4, "mean_absolute_difference_in_changes_between_members_as_percent_of_their_mean_size": 60.0}}}, {"quantity": "the rise of the vacuum level over the slab's inside, in eV", "methods_and_checks": [{"for": ["0.7 per nm², or 1/7 for each (1×1) cell of the unreconstructed face"], "about": "r²SCAN+rVV10, on the lowest structures that a search on learned potentials and DFT's relaxations found. A mean or a change counts from the starting surface. RPBE, rev-vdW-DF2 and HSE06 are single points on the r²SCAN+rVV10 structures and lattice, and of those only rev-vdW-DF2 has dispersion. The cell keeps the untreated lattice, so a modified layer can be strained. Energies have no zero-point, thermal or spin–orbit terms, and none is a barrier. These values haven't been checked against measurements."}, {"for": ["5.1 per nm², or 1 for each (1×1) cell of the unreconstructed face", "10.2 per nm², or 2 for each (1×1) cell of the unreconstructed face"], "about": "r²SCAN+rVV10, on the lowest structures that a search on learned potentials and DFT's relaxations found. A mean or a change counts from the starting surface. RPBE, rev-vdW-DF2 and HSE06 are single points on the r²SCAN+rVV10 structures and lattice, and of those only rev-vdW-DF2 has dispersion. The cell keeps the untreated lattice, so a modified layer can be strained. Energies have no zero-point, thermal or spin–orbit terms, and none is a barrier. These values haven't been checked against measurements. A rebuilt layer's shift of levels depends on the structure that its search ended in, which all the methods share. In 76 such layers a second search moved it by a mean 22% (0.24 eV) in r²SCAN+rVV10, and by up to 2 eV, with a change of sign. It moved 78 plain overlayers' shifts by a mean 4%, and seven of those by 0.05 to 0.5 eV."}], "members": [{"member": "0.7 per nm², or 1/7 for each (1×1) cell of the unreconstructed face", "r²SCAN+rVV10": 1.03, "RPBE": 1.0, "rev-vdW-DF2": 0.99, "HSE06": 1.05}, {"member": "5.1 per nm², or 1 for each (1×1) cell of the unreconstructed face", "r²SCAN+rVV10": 2.79, "RPBE": 2.72, "rev-vdW-DF2": 2.66, "HSE06": 2.84}, {"member": "10.2 per nm², or 2 for each (1×1) cell of the unreconstructed face", "r²SCAN+rVV10": 3.03, "RPBE": 2.93, "rev-vdW-DF2": 2.87, "HSE06": 3.08}], "agreement": {"margin": 0.03, "all methods": {"on_each_member's_sign": {"agree": 3, "disagree": 0}, "on_each_pair's_order": {"agree": 3, "disagree": 0}}, "RPBE against r²SCAN+rVV10": {"on_each_member's_sign": {"agree": 3, "disagree": 0}, "on_each_pair's_order": {"agree": 3, "disagree": 0}, "mean_difference": -0.0667, "mean_absolute_difference_as_percent_of_the_mean_size": 2.9, "mean_absolute_difference_in_changes_between_members_as_percent_of_their_mean_size": 3.5}, "rev-vdW-DF2 against r²SCAN+rVV10": {"on_each_member's_sign": {"agree": 3, "disagree": 0}, "on_each_pair's_order": {"agree": 3, "disagree": 0}, "mean_difference": -0.11, "mean_absolute_difference_as_percent_of_the_mean_size": 4.8, "mean_absolute_difference_in_changes_between_members_as_percent_of_their_mean_size": 6.0}, "HSE06 against r²SCAN+rVV10": {"on_each_member's_sign": {"agree": 3, "disagree": 0}, "on_each_pair's_order": {"agree": 3, "disagree": 0}, "mean_difference": 0.04, "mean_absolute_difference_as_percent_of_the_mean_size": 1.8, "mean_absolute_difference_in_changes_between_members_as_percent_of_their_mean_size": 1.5}}}, {"quantity": "the energy to take off AlBr₃(g), in eV", "methods_and_checks": ["r²SCAN+rVV10. Each value is one local removal from the lowest structure that a search found, with ligands from within 5 Å. What stays behind was only relaxed, so a value is an upper bound, and can jump by several eV between members with the atom that was within reach and how well its hole heals. All the methods share those structures, so their agreement doesn't make such a jump a trend in etching. None has been checked against a measurement. RPBE, rev-vdW-DF2 and HSE06 are single points on the r²SCAN+rVV10 structures and lattice, and of those only rev-vdW-DF2 has dispersion. The cell keeps the untreated lattice, so a modified layer can be strained. Energies have no zero-point, thermal or spin–orbit terms, and none is a barrier."], "members": [{"member": "5.1 per nm², or 1 for each (1×1) cell of the unreconstructed face", "note": "Bonds cut: 1 Al–O. It had 3 of its 3 ligands already.", "r²SCAN+rVV10": 2.62, "RPBE": 0.97, "rev-vdW-DF2": 2.3, "HSE06": 1.75}, {"member": "10.2 per nm², or 2 for each (1×1) cell of the unreconstructed face", "note": "Bonds cut: 1 Al–O and 2 Al–Br. It had 3 of its 3 ligands, but by the net change it left 1 of those behind, and took 1 from other atoms.", "r²SCAN+rVV10": 1.23, "RPBE": -0.08, "rev-vdW-DF2": 1.08, "HSE06": 0.51}], "agreement": {"margin": 0.03, "all methods": {"on_each_member's_sign": {"agree": 1, "disagree": 1}, "on_each_pair's_order": {"agree": 1, "disagree": 0}}, "RPBE against r²SCAN+rVV10": {"on_each_member's_sign": {"agree": 1, "disagree": 1}, "on_each_pair's_order": {"agree": 1, "disagree": 0}, "mean_difference": -1.48, "mean_absolute_difference_as_percent_of_the_mean_size": 76.9, "mean_absolute_difference_in_changes_between_members_as_percent_of_their_mean_size": 24.5}, "rev-vdW-DF2 against r²SCAN+rVV10": {"on_each_member's_sign": {"agree": 2, "disagree": 0}, "on_each_pair's_order": {"agree": 1, "disagree": 0}, "mean_difference": -0.235, "mean_absolute_difference_as_percent_of_the_mean_size": 12.2, "mean_absolute_difference_in_changes_between_members_as_percent_of_their_mean_size": 12.2}, "HSE06 against r²SCAN+rVV10": {"on_each_member's_sign": {"agree": 2, "disagree": 0}, "on_each_pair's_order": {"agree": 1, "disagree": 0}, "mean_difference": -0.795, "mean_absolute_difference_as_percent_of_the_mean_size": 41.3, "mean_absolute_difference_in_changes_between_members_as_percent_of_their_mean_size": 10.8}}}]}